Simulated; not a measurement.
{"material": "Cmcm La₃TaO₇(001) on F-43m AlSb(110)", "family": "junctions of semiconductors and insulators", "design": {"substrate": "AlSb", "film": "La3TaO7", "fit": 1}, "method": "One abrupt interface between two stoichiometric slabs in vacuum, at 0 K, with the film strained to the substrate. Indices are on the axes of each space group's standard setting. Each crystal was relaxed beforehand in r²SCAN+rVV10 in VASP. The learned potential PET-MAD ranked its faces and endings, and with D3 chose the arrangement, and but for magnetic metals and some other magnets set the film's thinning and inner displacements and each slab's far face, which DFT holds as they are. r²SCAN+rVV10 in our DFT code (PAW, 480 eV, dipole correction) relaxed up to 6 Å on each side of the interface, and the same atoms of each slab alone, for up to three pairs of endings. The values are those of the pair with the highest work of separation less the cost of its two cuts, which is the potential's less what the bare slabs gain in DFT. Band edges are those of the unstrained bulk crystals in HSE06, plus any spin–orbit shift from r²SCAN in VASP, lined up by the atoms' potentials in each slab's middle, and followed to the interface along any field there.", "check_against_measurements": {"summary": "The valence offsets were compared with published measurements on 103 pairs, whatever face was measured, and the conduction offsets on 40, many of them derived from measured gaps. They were 0.91 and 0.93 eV off (root mean square). Half of the valence offsets were within 0.38 eV, but 19 missed by over 1 eV, and the worst by 3.9 eV. Sorted afterwards, those with a face that is said to be made neutral by a partly filled plane, or with a warning of a field, did no better than predicting no change, and those with a gap of over 6 eV were about 1.2 eV off. The work and the dipole are unchecked. About a fifth of the library was added after this comparison: most of its magnets, ordered alloys and semimetals, every crystal of over 24 atoms, and those with Pr, Nd or a noble gas.", "properties": {"valence offset": {"bar": "missed, with a mean error in a change of 0.92 eV, against a bar of 0.35 and 1.76 for predicting no change", "least_change_taken_as_resolved": "0.95 eV"}, "conduction offset": {"bar": "missed, with a mean error in a change of 0.70 eV, against a bar of 0.35 and 1.42 for predicting no change", "least_change_taken_as_resolved": "0.95 eV"}}}, "known_limit": "Our DFT code often warns that a k-mesh, which is shifted off Γ, lacks the crystal's symmetry. For 107 bulk crystals with that warning, the HSE06 gaps were within 0.1 eV of VASP's. Its effect on the slabs is untested.", "warnings": ["Nothing tests how far the two crystals would react in time, or whether this interface could be grown. Other faces, endings or oxygen contents can give very different values."], "caution": "Some of these results are doubtful; see the notes after them.", "substrate": {"formula": "AlSb", "space_group": "F-43m", "lattice_lengths_A": [6.165, 6.165, 6.165], "face": "(110)", "cells_in_the_ending": 1, "outer_planes_before_relaxing": "AlSb, AlSb at 2.2 Å", "on_the_relaxed_bare_face": "each element's outermost atom lies at a depth of 0.0 Å for Sb and 0.8 Å for Al", "hse06_gap_eV": 1.55, "r2scan_rvv10_gap_without_spin_orbit_coupling_eV": 1.45, "spin_orbit_coupling_included": true, "bare_ionisation_energy_eV": 5.07, "bare_electron_affinity_eV": 3.51}, "film": {"formula": "La3TaO7", "space_group": "Cmcm", "lattice_lengths_A": [11.17, 7.529, 7.749], "face": "(001)", "cells_in_the_ending": 1, "outer_planes_before_relaxing": "LaTaO₂, O₂ at 0.5 Å, La₂O₃ at 2.2 Å", "on_the_relaxed_bare_face": "each element's outermost atom lies at a depth of 0.0 Å for O, 1.2 Å for La and 1.2 Å for Ta", "note": "The lattice lengths are the unstrained crystal's, and the bare levels the strained film's.", "hse06_gap_eV": 4.93, "r2scan_rvv10_gap_without_spin_orbit_coupling_eV": 3.94, "spin_orbit_coupling_included": true, "bare_ionisation_energy_eV": 7.18, "bare_electron_affinity_eV": 2.25}, "fit": "2 cells of La₃TaO₇(001) on 3 of AlSb(110), with [010] along [1-1-2], in 80.6 Å² and 176 atoms; the film is strained by +0.3% and −4.4% in the plane and +2.2% along its normal", "values": {"valence_offset_eV": -3.59, "conduction_offset_eV": -0.22, "work_of_separation_J_per_m2": 0.93, "shortest_distance_across_A": 1.78, "interface_dipole_eV": -1.48, "alignment": "staggered (type II), with the lower conduction edge in La₃TaO₇ and the higher valence edge in AlSb"}, "standard_errors": {}, "definitions": {"valence_offset_eV": "The film's valence edge less the substrate's.", "conduction_offset_eV": "The film's conduction edge less the substrate's.", "work_of_separation_J_per_m2": "The energy to part the interface into two relaxed slabs, with the film still strained.", "shortest_distance_across_A": "The shortest distance between an atom of the substrate and one of the film.", "interface_dipole_eV": "How far joining raises the film's levels against the substrate's, from where a common vacuum level puts them."}, "search": ["the learned potential PET-MAD, with D3's dispersion, relaxed 64 placings of 2 pairs of endings, and has a work of separation of 0.90 J/m² for this one", "AlSb ends, before relaxing and in one cell of its face, in AlSb, AlSb at 2.2 Å", "La₃TaO₇ ends, before relaxing and in one cell of its face, in LaTaO₂, O₂ at 0.5 Å, La₂O₃ at 2.2 Å"], "other_endings": ["in the same DFT with La₃TaO₇ ending in La₂O₃, LaTaO₂ at 1.8 Å, O₂ at 2.2 Å, which ranks 0.16 J/m² behind: valence offset −1.90 eV, conduction offset +1.47 eV, dipole −2.00 eV and work of separation 0.82 J/m², with a bare ionisation energy of 4.97 eV for La₃TaO₇ and O–Al nearest across (its joined cell's furthest atom, of O, moved 1.26 Å; less sure, for a field in a slab and a rearranged joined cell)"], "bonding": "shortest distance across 1.78 Å (O–Al, the film's atom first); contacts within 1.17 times their covalent radii and 0.7 Å of both atoms' shortest: O–Al 2.5 per nm² at 1.78–1.82 Å, La–Sb 3.7 per nm² at 3.24–3.69 Å, La–Al 1.2 per nm² at 3.77 Å", "structure": {"cell_A": [[4.359, 6.165, 0.0], [-8.719, 6.165, 0.0], [0.0, 0.0, 56.0]], "symbols": "Al Sb Al Sb Al Sb Al Sb Al Sb Al Sb Al Sb Al Sb Al Sb Al Sb Al Sb Al Sb Al Sb Al Sb Al Sb Al Sb Al Sb Al Sb Al Sb Al Sb Al Sb Al Sb Al Sb Al Sb Al Sb Al Sb Al Sb Al Sb Al Sb Al Sb Al Sb Al Sb Al Sb La La O O O O O La Ta O O La La O O O O O La Ta O O La La O O O O O La Ta O O La La O O O O O La Ta O O La La O O O O O La Ta O O La La O O O O O La Ta O O La La O O O O O La Ta O O La La O O O O O La Ta O O La La O O O O O La Ta O O La La O O O O O La Ta O O", "substrate_atoms": 66, "positions_from_the_learned_potential_A": [[-4.37, 6.65, 7.43], [-2.18, 7.9, 6.62], [-2.18, 9.22, 8.95], [-4.36, 10.77, 9.09], [-4.36, 6.19, 11.25], [-2.18, 7.74, 11.2], [-2.18, 9.25, 13.4], [-4.36, 10.79, 13.4], [-4.36, 6.17, 15.58], [-2.18, 7.71, 15.58], [-2.18, 9.25, 17.76], [-4.36, 10.79, 17.76], [-4.36, 6.17, 19.94], [-2.18, 7.71, 19.94], [-2.18, 9.25, 22.12], [-4.36, 10.79, 22.12], [-4.36, 6.15, 24.3], [-2.17, 7.7, 24.3], [-2.21, 9.2, 26.52], [-4.34, 10.77, 26.34], [-4.32, 6.66, 27.99], [-2.2, 7.93, 28.85], [-0.01, 0.49, 7.43], [-6.54, 7.9, 6.62], [-6.54, 9.22, 8.95], [0.0, 4.61, 9.09], [-0.0, 0.02, 11.25], [-6.54, 7.74, 11.2], [-6.54, 9.25, 13.4], [0.0, 4.62, 13.4], [0.0, 0.0, 15.58], [-6.54, 7.71, 15.58], [-6.54, 9.25, 17.76], [0.0, 4.62, 17.76], [-8.72, 6.17, 19.94], [-6.54, 7.71, 19.94], [2.18, 3.08, 22.12], [0.0, 4.62, 22.12], [0.01, 0.04, 24.25], [-6.52, 7.73, 24.3], [2.15, 3.17, 26.45], [-0.06, 4.66, 26.6], [-8.57, 6.11, 28.49], [-6.56, 7.89, 28.64], [-0.01, 6.65, 7.43], [-2.18, 1.73, 6.62], [-2.18, 3.06, 8.95], [-4.36, 4.61, 9.09], [-0.0, 6.19, 11.25], [-2.18, 1.57, 11.2], [-2.18, 3.08, 13.4], [-4.36, 4.62, 13.4], [0.0, 6.17, 15.58], [-2.18, 1.54, 15.58], [-2.18, 3.08, 17.76], [-4.36, 4.62, 17.76], [0.0, 6.17, 19.94], [-2.18, 1.54, 19.94], [-2.18, 3.08, 22.12], [-4.36, 4.62, 22.12], [-0.01, 6.14, 24.36], [2.17, 7.7, 24.29], [-2.14, 2.99, 26.54], [-4.34, 4.53, 26.44], [-0.05, 6.31, 28.77], [2.29, 7.62, 28.69], [-4.66, 5.31, 49.34], [0.36, 1.76, 49.34], [-7.13, 5.75, 49.38], [2.53, 7.44, 49.35], [-0.04, 9.25, 49.36], [-5.0, 11.1, 47.73], [-2.79, 9.54, 47.72], [-2.96, 2.39, 47.53], [-7.43, 5.32, 47.51], [-5.5, 5.66, 47.2], [-7.76, 7.25, 47.2], [2.81, 5.51, 45.48], [-1.94, 8.87, 45.47], [-3.31, 11.16, 45.49], [-4.06, 3.22, 45.51], [-1.82, 1.63, 45.5], [-5.49, 5.72, 43.77], [-7.66, 7.3, 43.76], [-3.04, 2.27, 43.52], [-7.4, 5.36, 43.52], [-4.96, 11.16, 43.28], [-2.79, 9.58, 43.29], [-4.53, 5.22, 41.55], [0.23, 1.86, 41.55], [-7.16, 5.71, 41.55], [2.34, 7.5, 41.55], [0.09, 9.1, 41.55], [-4.96, 11.16, 39.81], [-2.79, 9.58, 39.8], [-3.04, 2.27, 39.57], [-7.4, 5.36, 39.56], [-5.49, 5.72, 39.32], [-7.66, 7.3, 39.33], [2.8, 5.49, 37.58], [-1.96, 8.86, 37.59], [-3.3, 11.18, 37.59], [-4.07, 3.21, 37.59], [-1.81, 1.61, 37.59], [-5.46, 5.5, 35.88], [-7.62, 7.28, 35.85], [-3.05, 2.29, 35.61], [-7.35, 5.34, 35.59], [-4.98, 11.07, 35.34], [-2.89, 9.51, 35.46], [-4.52, 5.23, 33.46], [0.29, 1.85, 33.62], [-7.07, 5.68, 33.72], [2.32, 7.49, 33.78], [0.05, 9.05, 33.58], [3.94, 6.12, 32.19], [-3.1, 9.65, 32.17], [-2.91, 2.14, 31.75], [-3.21, 11.41, 31.61], [-5.87, 6.06, 31.48], [-3.83, 11.23, 29.87], [1.88, 5.31, 49.34], [-1.82, 7.93, 49.34], [-0.59, 5.75, 49.38], [-4.01, 7.44, 49.35], [2.14, 3.08, 49.36], [-2.82, 4.93, 47.73], [-0.61, 3.37, 47.72], [-5.14, 8.56, 47.53], [-0.89, 5.32, 47.51], [1.04, 5.66, 47.2], [-1.22, 7.25, 47.2], [-3.73, 5.51, 45.48], [0.24, 2.71, 45.47], [-1.13, 4.99, 45.49], [-6.24, 9.38, 45.51], [-4.0, 7.8, 45.5], [1.05, 5.72, 43.77], [-1.12, 7.3, 43.76], [-5.22, 8.44, 43.52], [-0.86, 5.36, 43.52], [-2.78, 5.0, 43.28], [-0.61, 3.41, 43.29], [2.01, 5.22, 41.55], [-1.95, 8.03, 41.55], [-0.62, 5.71, 41.55], [-4.2, 7.5, 41.55], [-6.45, 9.1, 41.55], [-2.78, 5.0, 39.81], [-0.61, 3.41, 39.8], [-5.22, 8.44, 39.57], [-0.87, 5.36, 39.56], [1.05, 5.72, 39.32], [-1.12, 7.3, 39.33], [-3.74, 5.49, 37.58], [0.22, 2.69, 37.59], [-1.12, 5.01, 37.59], [-6.24, 9.37, 37.59], [-3.99, 7.78, 37.59], [1.09, 5.68, 35.79], [-1.06, 7.28, 35.87], [-5.2, 8.47, 35.65], [-0.83, 5.34, 35.6], [-2.72, 5.03, 35.23], [-0.53, 3.42, 35.36], [2.15, 5.19, 33.64], [-2.02, 8.05, 33.79], [-0.51, 5.71, 33.53], [-4.34, 7.48, 33.81], [-6.42, 9.13, 33.02], [-3.09, 4.33, 31.47], [-0.86, 3.32, 32.15], [-4.83, 8.17, 31.48], [-1.38, 5.15, 31.82], [-0.17, 5.7, 30.49], [-2.54, 6.68, 32.02]], "relaxed_positions_A": [[-4.37, 6.65, 7.43], [-2.18, 7.9, 6.62], [-2.18, 9.22, 8.95], [-4.36, 10.77, 9.09], [-4.36, 6.19, 11.25], [-2.18, 7.74, 11.2], [-2.18, 9.25, 13.4], [-4.36, 10.79, 13.4], [-4.36, 6.17, 15.58], [-2.18, 7.71, 15.58], [-2.18, 9.25, 17.76], [-4.36, 10.79, 17.76], [-4.36, 6.17, 19.94], [-2.18, 7.71, 19.94], [-2.18, 9.25, 22.12], [-4.36, 10.79, 22.12], [-4.37, 6.15, 24.3], [-2.18, 7.69, 24.29], [-2.24, 9.2, 26.48], [-4.36, 10.77, 26.36], [-4.36, 6.6, 28.09], [-2.23, 7.94, 28.84], [-0.01, 0.49, 7.43], [-6.54, 7.9, 6.62], [-6.54, 9.22, 8.95], [0.0, 4.61, 9.09], [-0.0, 0.02, 11.25], [-6.54, 7.74, 11.2], [-6.54, 9.25, 13.4], [0.0, 4.62, 13.4], [0.0, 0.0, 15.58], [-6.54, 7.71, 15.58], [-6.54, 9.25, 17.76], [0.0, 4.62, 17.76], [-8.72, 6.17, 19.94], [-6.54, 7.71, 19.94], [2.18, 3.08, 22.12], [0.0, 4.62, 22.12], [-0.01, 0.04, 24.25], [-6.54, 7.72, 24.31], [2.14, 3.15, 26.46], [-0.06, 4.66, 26.59], [-8.59, 6.09, 28.52], [-6.6, 7.9, 28.69], [-0.01, 6.65, 7.43], [-2.18, 1.73, 6.62], [-2.18, 3.06, 8.95], [-4.36, 4.61, 9.09], [-0.0, 6.19, 11.25], [-2.18, 1.57, 11.2], [-2.18, 3.08, 13.4], [-4.36, 4.62, 13.4], [0.0, 6.17, 15.58], [-2.18, 1.54, 15.58], [-2.18, 3.08, 17.76], [-4.36, 4.62, 17.76], [0.0, 6.17, 19.94], [-2.18, 1.54, 19.94], [-2.18, 3.08, 22.12], [-4.36, 4.62, 22.12], [-0.01, 6.14, 24.34], [2.16, 7.71, 24.3], [-2.14, 3.01, 26.53], [-4.36, 4.53, 26.47], [-0.07, 6.32, 28.74], [2.28, 7.62, 28.68], [-4.65, 5.32, 49.34], [0.37, 1.77, 49.34], [-7.12, 5.76, 49.38], [2.54, 7.44, 49.36], [-0.03, 9.25, 49.37], [-4.99, 11.1, 47.73], [-2.78, 9.54, 47.72], [-2.94, 2.4, 47.53], [-7.42, 5.33, 47.51], [-5.49, 5.66, 47.21], [-7.75, 7.26, 47.21], [2.82, 5.51, 45.48], [-1.93, 8.88, 45.48], [-3.3, 11.16, 45.49], [-4.04, 3.22, 45.51], [-1.8, 1.64, 45.51], [-5.48, 5.72, 43.77], [-7.65, 7.31, 43.76], [-3.03, 2.28, 43.53], [-7.39, 5.36, 43.52], [-4.95, 11.17, 43.28], [-2.78, 9.58, 43.29], [-4.51, 5.23, 41.55], [0.24, 1.86, 41.55], [-7.14, 5.71, 41.55], [2.35, 7.51, 41.55], [0.1, 9.1, 41.55], [-4.95, 11.17, 39.81], [-2.78, 9.58, 39.81], [-3.03, 2.28, 39.57], [-7.39, 5.36, 39.56], [-5.48, 5.73, 39.33], [-7.65, 7.31, 39.33], [2.81, 5.49, 37.59], [-1.95, 8.86, 37.59], [-3.29, 11.18, 37.59], [-4.05, 3.21, 37.59], [-1.8, 1.62, 37.59], [-5.44, 5.48, 35.86], [-7.63, 7.28, 35.85], [-3.06, 2.27, 35.61], [-7.34, 5.35, 35.58], [-4.97, 11.09, 35.34], [-2.87, 9.52, 35.45], [-4.5, 5.24, 33.45], [0.32, 1.85, 33.61], [-7.05, 5.7, 33.71], [2.35, 7.51, 33.78], [0.07, 9.07, 33.58], [3.95, 6.13, 32.18], [-3.05, 9.66, 32.17], [-2.85, 2.17, 31.75], [-3.18, 11.42, 31.61], [-5.84, 6.07, 31.47], [-3.84, 11.19, 29.88], [1.89, 5.32, 49.34], [-1.81, 7.93, 49.34], [-0.58, 5.76, 49.38], [-4.0, 7.44, 49.36], [2.15, 3.09, 49.37], [-2.81, 4.94, 47.73], [-0.6, 3.38, 47.72], [-5.12, 8.56, 47.53], [-0.88, 5.33, 47.51], [1.05, 5.66, 47.21], [-1.21, 7.26, 47.21], [-3.72, 5.51, 45.48], [0.25, 2.71, 45.48], [-1.12, 5.0, 45.49], [-6.22, 9.39, 45.51], [-3.98, 7.8, 45.51], [1.06, 5.72, 43.77], [-1.11, 7.31, 43.76], [-5.21, 8.44, 43.53], [-0.85, 5.36, 43.52], [-2.77, 5.0, 43.28], [-0.6, 3.42, 43.29], [2.02, 5.23, 41.55], [-1.94, 8.03, 41.55], [-0.6, 5.71, 41.55], [-4.19, 7.51, 41.55], [-6.44, 9.1, 41.55], [-2.77, 5.0, 39.81], [-0.6, 3.42, 39.81], [-5.21, 8.44, 39.57], [-0.85, 5.36, 39.56], [1.06, 5.73, 39.33], [-1.11, 7.31, 39.33], [-3.73, 5.49, 37.59], [0.23, 2.7, 37.59], [-1.11, 5.02, 37.59], [-6.23, 9.38, 37.59], [-3.98, 7.78, 37.59], [1.11, 5.73, 35.79], [-1.06, 7.3, 35.88], [-5.19, 8.5, 35.62], [-0.82, 5.35, 35.6], [-2.7, 5.04, 35.25], [-0.46, 3.45, 35.35], [2.16, 5.21, 33.63], [-1.99, 8.05, 33.78], [-0.52, 5.74, 33.53], [-4.31, 7.49, 33.8], [-6.36, 9.14, 33.11], [-3.07, 4.34, 31.46], [-0.81, 3.36, 32.15], [-4.78, 8.19, 31.48], [-1.36, 5.18, 31.8], [-0.18, 5.72, 30.46], [-2.55, 6.69, 32.0]], "largest_force_eV_per_A": 0.012}, "notes_on_the_results": {"warnings": ["The joined cell has rearranged, moving an atom of O in La₃TaO₇ by 2.8 Å, and another search could end elsewhere.", "Alone, the slab of La₃TaO₇ has rearranged, moving an atom of O by 2.0 Å, much as in the joined cell. Its bare levels are that slab's, and the work is measured against it."]}, "run_times": ["structure search with the learned potential PET-MAD and D3 (176 atoms): 601 s on 16 vCPUs (Intel Xeon).", "r²SCAN+rVV10 potentials and edges of a bulk crystal in our DFT code, 2 runs (2 to 22 atoms): 7 to 8 s each on 16 vCPUs (AMD EPYC).", "HSE06 band edges of a bulk crystal in our DFT code (2 atoms): 15 s on 16 vCPUs (AMD EPYC).", "HSE06 band edges of a bulk crystal in our DFT code (22 atoms): 7 s on 60 vCPUs (AMD EPYC).", "r²SCAN+rVV10 relaxation of a slab in our DFT code, 5 runs (66 to 176 atoms): 26 to 949 s each on 16 vCPUs (AMD EPYC, Intel Xeon).", "r²SCAN+rVV10 single point of a slab in our DFT code, 5 runs (66 to 176 atoms): 29 to 821 s each on 16 vCPUs (AMD EPYC, Intel Xeon)."]}